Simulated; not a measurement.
{"series": "Pairs of Y on a site of Hf with a defect on a site of Hf in monoclinic HfO2, at the charge -2", "what_changes": "the partner", "about": "These values are gathered from the members' own records, and the series may have further members that aren't given here. A pair of members is compared in the methods that have both. The methods disagree on it if two put it in opposite orders, each by more than any stated margin, and it's otherwise too close to tell if one is within that margin. Signs are counted likewise. A percentage is null where the mean size is within the margin. Agreement between methods doesn't show that they're right.", "quantities": [{"quantity": "the relaxation volume with the Fermi level tied to the valence band's edge, in Å³", "methods_and_checks": ["Plane-wave PAW DFT, from supercells' stresses, with each method on its own lattice. Against measurements, and as a share of their mean size, HSE06 missed the volumes of 12 dopants in Si, Ge, GaAs and diamond by 20% on average, the pressure shifts of 16 levels in Si, Ge, GaAs and InP by 19%, and the traceless dipoles of 6 defects in Si and diamond by 26%, with every clear sign right. Most of those levels' shifts are largely the band's own. No other host was checked, and so no oxide or nitride."], "members": [{"member": "Lu on a site of Hf", "note": "In the search this pair lay above its separated parts at every Fermi level, so it isn't bound, and would last only while they can't move.", "HSE06": 13.2, "DD-r²SCAN": 14.6, "r²SCAN": 14.2}, {"member": "Sc on a site of Hf", "note": "In the search this pair lay above its separated parts at every Fermi level, so it isn't bound, and would last only while they can't move.", "HSE06": 8.1, "DD-r²SCAN": 9.7, "r²SCAN": 9.4}, {"member": "Ti on a site of Hf", "note": "In the search this pair lay above its separated parts at every Fermi level, so it isn't bound, and would last only while they can't move.", "HSE06": 6.2, "DD-r²SCAN": 7.9, "r²SCAN": 7.5}], "agreement": {"margin": 0.7, "all methods": {"on_each_member's_sign": {"agree": 3, "disagree": 0}, "on_each_pair's_order": {"agree": 3, "disagree": 0}}, "DD-r²SCAN against HSE06": {"on_each_member's_sign": {"agree": 3, "disagree": 0}, "on_each_pair's_order": {"agree": 3, "disagree": 0}, "mean_difference": 1.57, "mean_absolute_difference_as_percent_of_the_mean_size": 17.1, "mean_absolute_difference_in_changes_between_members_as_percent_of_their_mean_size": 4.3}, "r²SCAN against HSE06": {"on_each_member's_sign": {"agree": 3, "disagree": 0}, "on_each_pair's_order": {"agree": 3, "disagree": 0}, "mean_difference": 1.2, "mean_absolute_difference_as_percent_of_the_mean_size": 13.1, "mean_absolute_difference_in_changes_between_members_as_percent_of_their_mean_size": 4.3}}}]}